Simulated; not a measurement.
{"property": "nucleation of a metal on a surface: a small cluster, flat against heaped", "metal": "Pt", "atoms": 5, "substrate": "Cu(111)", "series": ["Pt clusters on Cu(111), by the number of atoms", "Clusters of 5 atoms on Cu(111), by the metal", "Clusters of 5 Pt atoms, by the substrate"], "slab": "The slab was cut from the bulk crystal, and its lowest 32 atoms are held. Its cell has 64 atoms.", "method": "Plane-wave PAW DFT, with a dipole correction, a 3×3 k-mesh and 0.15 eV of Gaussian smearing, from which the energies are extrapolated to none. r²SCAN+rVV10 (cutoff 570 eV) chose the structures. RPBE (420 eV) and PBEsol (420 eV) relaxed those again wherever they give a value, with no wider search. Each of these has its own lattice constant. In the DFT code each final energy had a search for lower electronic states with collinear spins, which doesn't try every magnetic order. There is no spin–orbit, zero-point or thermal term, and no vibrations were calculated. The free atom is in each method's lowest state, which needn't be the real atom's.", "search": "The learned potentials PET-MAD-S v1.6.0 and PET-OMat-S v1.0.0 (with D3) relaxed 200 random, grown and altered starts, and any that split or came within 4.3 Å of its periodic image was dropped. r²SCAN+rVV10 at 450 eV on a 2×2 k-mesh shifted off Γ began to relax 18 of their low structures, and went on with 8, of which 3 had the full settings. A potential also chose some of the relaxations' steps, but every structure here ends on DFT's own forces (at most 0.06 eV/Å, or 0.08 in the other relaxed methods).", "definitions": "A cluster is heaped if an atom sits on top of others, or stands over 1.2 Å above one and clearly further from the slab, so an upright one counts. Any other is called flat, and can be tilted, puckered or even three-dimensional. Either may be a saddle. One under which a bond of the slab has parted counts apart, as reacted. Reactions, alloying and defects weren't searched for. But for their difference, the energies are of the lower of flat and heaped, and a positive binding is a gain.", "known_errors": "This method missed our own marks against measurements. In r²SCAN+rVV10, dimers' binding on metals had a median error of 47% (0.09 eV; always guessing the measured median gives 34%), too strong in 6 of 14, with the right sign in 10 of 11 changes over 0.1 eV. Lone atoms' binding, nearly all on metals, had a median error of 26% (0.53 eV; always guessing the measured median gives 15%), too strong in 21 of 26, with the right sign in 48 of 62 changes over 0.1 eV. Whether the flat cluster of six is the lower gave the observed wetting in 50 of 59 pairs, and wrongly said 'wets' in 9 and 'does not wet' in 0, while guessing that metals alone are wetted gets 50. No nitride, silica or passivated face was among these. A search of twice the effort from another seed, on 25 random pairs of this sort, ended over 0.1 eV lower for 8 of 129 structures and as much higher for 1 (by at most 1.2 eV, or 11% of that one's binding against free atoms). It found 6 forms that the first hadn't, and missed 3. With a denser mesh (and a metal one layer thicker) or a wider sheet, the binding per atom of 12 clusters of four against free atoms moved by at most 0.09 eV (2%). Heaped less flat moved by at most 0.11 eV (10% of its mean size), but for one case whose new search missed the lowest heap, by 2.0 eV.", "doubts": ["Some of these results are doubtful; see the notes after them."], "energies_eV": {"heaped less flat, for the whole cluster (positive if flat is lower)": {"r²SCAN+rVV10": 1.27, "RPBE": 0.87, "PBEsol": 1.02}, "binding per atom, against lone adatoms": {"r²SCAN+rVV10": 0.62, "RPBE": 0.43, "PBEsol": 0.65}, "binding of the last atom, against a lone adatom": {"r²SCAN+rVV10": 1.09, "RPBE": 0.74, "PBEsol": 1.14}, "energy per atom over the bulk metal": {"r²SCAN+rVV10": 0.76, "RPBE": 0.57, "PBEsol": 0.84}, "binding per atom, against free atoms": {"r²SCAN+rVV10": 5.35, "RPBE": 4.26, "PBEsol": 5.57}, "binding against two clusters, of 3 and 2 atoms": {"r²SCAN+rVV10": 1.17, "RPBE": 0.73, "PBEsol": 1.24}}, "agreement_on_the_sign": {"heaped less flat, for the whole cluster (positive if flat is lower)": "all 3 methods agree", "binding per atom, against lone adatoms": "all 3 methods agree"}, "structures_in_r²SCAN+rVV10": {"surface_cell_ang": [[10.07, 0.0], [5.04, 8.72]], "flat": {"shape": "planar", "raised_atoms": 0, "distances_between_neighbours_ang": [2.56, 2.56, 2.59, 2.61, 2.63, 2.63], "each_atom's_nearest_in_the_slab_ang": ["Cu 2.49, Cu 2.49, Cu 2.57", "Cu 2.49, Cu 2.51, Cu 2.57", "Cu 2.49, Cu 2.49, Cu 2.57", "Cu 2.49, Cu 2.50, Cu 2.58", "Cu 2.50, Cu 2.51, Cu 2.56"], "heights_over_the_clean_slab's_highest_atom_but_H_ang": [2.01, 1.97, 2.01, 1.97, 2.05], "largest_move_of_a_slab_atom_but_H_ang": 0.15, "bader_charge_e": -1.38, "atoms'_Hirshfeld_moments_muB": [0.2, 0.2, 0.2, 0.2, 0.1], "moment_of_the_cell_muB": 1.1, "work_function_eV": 5.12, "binding_within_the_cluster_lifted_off_and_frozen_eV": 14.26, "binding_of_that_frozen_cluster_to_the_slab_eV": 12.48, "distance_to_its_periodic_image_ang": 5.4, "atoms_from_its_middle_ang": ["Pt 2.38 0.14 0.01", "Pt 0.15 1.41 -0.03", "Pt 1.08 -2.13 0.01", "Pt -1.13 -0.84 -0.03", "Pt -2.48 1.42 0.05"], "nearest_slab_atoms_ang": ["Cu 1.31 0.74 -2.15", "Cu 0.02 -1.49 -2.15", "Cu -2.55 -1.49 -1.97", "Cu 1.30 -3.68 -1.93", "Cu 0.03 2.96 -1.98", "Cu 3.83 0.72 -1.93", "Cu -3.78 0.71 -1.97", "Cu -2.50 2.92 -1.96", "Cu -1.24 0.72 -2.08", "Cu 2.57 -1.48 -1.98", "Cu -1.23 -3.63 -1.87", "Cu 2.53 2.89 -1.87"]}, "heaped": {"shape": "three-dimensional", "raised_atoms": 1, "distances_between_neighbours_ang": [2.62, 2.62, 2.62, 2.62, 2.66, 2.66, 2.66, 2.67], "each_atom's_nearest_in_the_slab_ang": ["Cu 4.13", "Cu 2.46, Cu 2.48, Cu 2.54", "Cu 2.45, Cu 2.48, Cu 2.53", "Cu 2.45, Cu 2.49, Cu 2.52", "Cu 2.46, Cu 2.48, Cu 2.54"], "heights_over_the_clean_slab's_highest_atom_but_H_ang": [3.77, 1.95, 1.93, 1.93, 1.95], "largest_move_of_a_slab_atom_but_H_ang": 0.16, "bader_charge_e": -1.13, "atoms'_Hirshfeld_moments_muB": [0.0, 0.0, 0.0, 0.0, 0.0], "moment_of_the_cell_muB": 0.0, "work_function_eV": 5.04, "binding_within_the_cluster_lifted_off_and_frozen_eV": 14.99, "binding_of_that_frozen_cluster_to_the_slab_eV": 10.48, "distance_to_its_periodic_image_ang": 6.5, "atoms_from_its_middle_ang": ["Pt -0.01 0.01 1.46", "Pt 1.82 0.49 -0.35", "Pt -1.81 -0.49 -0.38", "Pt -0.48 1.82 -0.37", "Pt 0.49 -1.82 -0.35"], "nearest_slab_atoms_ang": ["Cu -3.21 -1.12 -2.30", "Cu -0.63 3.34 -2.29", "Cu 0.67 -3.35 -2.27", "Cu 3.23 1.10 -2.27", "Cu 0.67 1.11 -2.46", "Cu -0.62 -1.12 -2.46", "Cu -1.91 1.11 -2.32", "Cu 1.94 -1.12 -2.31", "Cu -1.86 -3.25 -2.15", "Cu 1.89 3.25 -2.15"]}}, "lone_adatom": {"binding_against_the_free_atom_eV": {"r²SCAN+rVV10": 4.73, "RPBE": 3.83, "PBEsol": 4.92}, "in_r²SCAN+rVV10": {"each_atom's_nearest_in_the_slab_ang": ["Cu 2.40, Cu 2.40, Cu 2.41"], "heights_over_the_clean_slab's_highest_atom_but_H_ang": [1.84], "largest_move_of_a_slab_atom_but_H_ang": 0.08, "bader_charge_e": -0.48, "atoms'_Hirshfeld_moments_muB": [0.0], "moment_of_the_cell_muB": 0.0, "work_function_eV": 4.84}}, "free_atom's_unpaired_electrons": {"r²SCAN+rVV10": 2.0, "RPBE": 2.0, "PBEsol": 2.0}, "bulk_metal_cohesive_energy_eV": {"r²SCAN+rVV10": 6.11, "RPBE": 4.83, "PBEsol": 6.41}, "clean_slab_in_r²SCAN+rVV10": {"work_function_eV": 4.93}, "other_runs": "Those of the lone adatom, the clean slab and the other references are in this pair's record of two atoms, and each smaller cluster's in its own.", "notes_on_the_results": {"doubts": ["With 4 and 5 Pt a learned potential gave a lower structure that came too near its periodic image, such as an endless chain, so a larger cell may hold a lower and longer shape.", "The program questioned the state or energy of the free atom in PBEsol (fractionally_occupied_shell)."]}, "run_times": ["search for a cluster's structures on the learned potential PET-MAD-S v1.6.0 (69 atoms): 432 s on 8 vCPUs (Intel Xeon).", "search for a cluster's structures on the learned potential PET-OMat-S v1.0.0 (69 atoms): 290 s on 8 vCPUs (Intel Xeon).", "r²SCAN+rVV10 points of a first look at a cluster (first steps chosen on PET-MAD-S v1.6.0, corrected to them), in the DFT code, 7 runs (69 atoms): 71 to 369 s each on 8 vCPUs (AMD EPYC, Intel Xeon).", "r²SCAN+rVV10 points of a first look at a cluster (first steps chosen on PET-OMat-S v1.0.0, corrected to them), in the DFT code, 11 runs (69 atoms): 72 to 283 s each on 8 vCPUs (AMD EPYC, Intel Xeon).", "r²SCAN+rVV10 points that relax a cluster (first steps chosen on PET-OMat-S v1.0.0, corrected to them), in the DFT code, 3 runs (69 atoms): 124 to 301 s each on 8 vCPUs (AMD EPYC, Intel Xeon).", "r²SCAN+rVV10 points that relax a cluster, with the search for lower states (first steps chosen on PET-MAD-S v1.6.0, corrected to them), in the DFT code, 3 runs (69 atoms): 2,148 to 2,915 s each on 16 vCPUs (AMD EPYC, AMD EPYC 9755, Intel Xeon).", "RPBE points that relax a cluster, with the search for lower states (first steps chosen on PET-MAD-S v1.6.0, corrected to them), in the DFT code, 2 runs (69 atoms): 259 to 576 s each on 16 vCPUs (AMD EPYC, Intel Xeon).", "PBEsol points that relax a cluster, with the search for lower states (first steps chosen on PET-MAD-S v1.6.0, corrected to them), in the DFT code, 2 runs (69 atoms): 318 to 378 s each on 16 vCPUs (Intel Xeon).", "r²SCAN+rVV10 single points of a cluster lifted off its slab, with the search for lower states, in the DFT code, 2 runs (5 atoms): 314 to 715 s each on 8 vCPUs (AMD EPYC 9755)."]}